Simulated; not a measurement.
{"material": "R-3m NaTmS₂(10-11) on P2₁2₁2₁ Rb₂Se₅(001)", "family": "junctions of semiconductors and insulators", "design": {"substrate": "Rb2Se5", "film": "NaTmS2", "fit": 1}, "method": "Our DFT code. r²SCAN+rVV10 with PAW at 480 eV and a dipole correction, on two stoichiometric slabs that meet at one interface, in vacuum. A metal's slab is about 12 Å thick, and another's about 18 to 22 Å, or less in the densest crystals. The learned potential PET-MAD, with D3, thins the strained film, relaxes each slab's far face, and searches the placings of a few stored endings. It moves a magnetic metal, and some other magnets, only as a whole, and those thin as a usual metal does. For up to three pairs of endings, DFT then relaxes up to 6 Å on each side of the interface, with the rest of the film rigid, and the same atoms of each slab alone. The values are those of the pair with the highest work of separation less the cost of its two cuts, which is the potential's less what the bare slabs gain in DFT. Band edges are the unstrained bulk crystals' in HSE06, plus spin–orbit shifts from r²SCAN in VASP where an element is as heavy as Cu (in a magnet, only with Se, Br, Te or I). They are lined up by the atoms' potentials in each slab's middle, and followed to the interface along any field there. Where a metal's carriers enter r²SCAN's own bands, they are read just behind the relaxed atoms. The crystals were relaxed once beforehand in VASP's r²SCAN+rVV10, and PET-MAD ranked their faces.", "check_against_measurements": {"summary": "The valence offsets were compared with published measurements on 103 pairs, whatever face was measured, and the conduction offsets on 40, many of them derived from measured gaps. They were 0.91 and 0.93 eV off (root mean square). Half of the valence offsets were within 0.38 eV, but 19 missed by over 1 eV, and the worst by 3.9 eV. Sorted afterwards, those with a face that is said to be made neutral by a partly filled plane, or with a warning of a field, did no better than predicting no change, and those with a gap of over 6 eV were about 1.2 eV off. The work and the dipole are unchecked. About a fifth of the library was added after this comparison: most of its magnets, ordered alloys and semimetals, every crystal of over 24 atoms, and those with Pr, Nd or a noble gas.", "properties": {"valence offset": {"bar": "missed, with a mean error in a change of 0.92 eV, against a bar of 0.35 and 1.76 for predicting no change", "least_change_taken_as_resolved": "0.95 eV"}, "conduction offset": {"bar": "missed, with a mean error in a change of 0.70 eV, against a bar of 0.35 and 1.42 for predicting no change", "least_change_taken_as_resolved": "0.95 eV"}}}, "known_limit": "Where our DFT code holds a lanthanide's 4f shell in the core, it uses pslibrary's PAW files with an added f projector. That projector was set by agreement with VASP, so a repeat in VASP isn't wholly independent.", "no_result": "The band edges of bulk Rb₂Se₅ couldn't be calculated, so no DFT was run on the interface. The electrons did not reach self-consistency.", "run_times": ["r²SCAN+rVV10 potentials and edges of a bulk crystal in our DFT code, 2 runs (4 to 28 atoms): 8 to 22 s each on 16 vCPUs (AMD EPYC, Intel Xeon).", "HSE06 band edges of a bulk crystal in our DFT code (28 atoms): 33 s on 60 vCPUs (AMD EPYC).", "HSE06 band edges of a bulk crystal in our DFT code (4 atoms): 19 s on 16 vCPUs (AMD EPYC).", "structure search with the learned potential PET-MAD and D3 (270 atoms): 418 s on 16 vCPUs (AMD EPYC)."]}